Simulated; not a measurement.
{"formula": "SrAu5Ga", "space_group": "I-4m2", "property": "Bader charges", "method": {"name": "r²SCAN, with Bader's analysis of the density", "program": "our DFT code", "known_error": "In our tests on over 100 crystals, our DFT code's and VASP's mean charges of an element differed by 0.01 e in the median, and by about 0.3 e at most, in perchlorates, where our DFT code's match a calculation with all the electrons."}, "notes": ["Sites are numbered by element in the order of the structure's list, and are given only where an element's atoms differ by 0.05 e or more.", "A Bader charge is not an oxidation state: in a salt it's usually smaller, and in an alloy it also counts how the atoms share the space.", "Our own script averages the atoms' charges, and gives any maximum of the density on a bond between two like atoms of a non-metal or metalloid to those atoms.", "Electrons between the atoms, as in an electride, count as an atom's unless the density has a maximum there.", "The values leave out spin–orbit coupling."], "structure": {"cell": {"a": 7.218, "c": 5.325}, "sites": [["Sr", "2a", 0, 0, 0], ["Au", "2c", 0, 0.5, 0.25], ["Au", "8g", 0.3056, 0.3056, 0], ["Ga", "2d", 0, 0.5, 0.75]], "relaxed_in": "r²SCAN", "starting_structure": "a guess, made by putting other elements into another crystal's structure, and relaxing or resizing it with learned potentials"}, "values": {"mean_charges_e": {"Sr": 1.46, "Au": -0.42, "Ga": 0.65}, "charges_of_unlike_sites_e": {"Au1": -0.29, "Au2": -0.45}, "mean_basin_volumes_Å3": {"Sr": 17.0, "Au": 21.5, "Ga": 14.3}}, "ground_state": {"method": "r²SCAN", "program": "our DFT code", "energy_above_hull_meV_per_atom": 27, "magnetic_order": "none"}, "run_times": {"this_property": ["Our DFT code, r²SCAN single point with Bader charges (7 atoms, 640 k-points): 26 s on 4 vCPUs (AMD EPYC)."]}}